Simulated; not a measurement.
{"film": "amorphous In–Ga–Zn oxide (In:Ga:Zn = 2:1:2)", "defect": "an added N₂ molecule", "series": "N₂ molecules in amorphous In–Ga–Zn oxide (In:Ga:Zn = 2:1:2), from site to site", "method": "Plane-wave PAW DFT in our DFT code, at the one k-point (¼, ¼, ¼) and at the film's own fixed lattice. r²SCAN found the structures, with the middle of a smooth cutoff at 330 eV in the searches and then at 540 eV. HSE06, DD-PBE0 and HISS are single points at those structures, at 510 eV. DD-PBE0 has 1/ε∞ = 0.265 of exact exchange, by the film's calculated ε∞, and HISS is a double range-separated hybrid. An even number of electrons was relaxed without spin, and then tested for a lower magnetic state in r²SCAN, but not in the hybrids. \"HSE06, relaxed\" is no single point, but has each structure converged again in HSE06. At each charge DFT relaxed starting structures about the site. Where a first round of those gave a form of the wanted sort, with an even number of electrons, a learned potential proposed more. The lowest form of that sort was taken, which needn't be the lowest in the cell. Where hops were searched, it then settled, step by step, into any lower minimum that it reaches with its charge kept, either over less than 0.2 eV or, if that minimum is no hop away, by a way no higher than its lowest hop. The film wasn't annealed about it. Only whole, neutral N₂ was searched. The first starts lay within about 3.5 Å of the chosen O, and were followed wherever they relaxed to. No dispersion correction was added, which would lower a molecule's energy in the film. Its turning and rattling are treated as harmonic vibrations, which is crude in a wide void. A formation energy counts from the free molecule at rest. The edges are from a 2×2×2 mesh through Γ. Electrons that spread over more than a quarter of the atoms are the band's, and give no value. Atoms' charges and spins, lengths and harmonic wavenumbers are r²SCAN's, the last with all but the defect's own atoms held. A free energy adds the ideal gases, those atoms' modes and an O₂'s spin states, less the chosen O's three modes for each O of the film that those atoms include or replace, and no other change in the film's vibrations or edges. To see whether the glass itself had relaxed, each of r²SCAN's forms was undone and relaxed, which can miss a gain. A form one hop away wasn't, and may include one. It's the end of a hop that was recorded, and others may end lower. In, Ga and Zn count as bonded to O, F or N within 2.65, 2.35 and 2.5 Å, and to Cl within 0.35 more. Two anions are bonded within 2.1 Å, or 2.3 with Cl. A metal's count of O leaves out an added O₂. Its bond to O is broken or made if it passes that length by 0.15 Å on both sides. Coordinates are in Å from the middle of the defect's anions, or from the O that has most of a lone hole, as are a form's distances to the chosen site and to other forms. The film's change leaves out any atom that is added or taken out, with its bonds.", "film's_making": "The film is modelled by 7 cubic, periodic and stoichiometric cells of 161 atoms, with no surface and no hydrogen of their own. A learned potential cooled each from a melt, at 10 K/ps from 1,900 to 700 K, at no pressure. 1 more of this film's cells was dropped for beginning to crystallise. r²SCAN relaxed the cells to zero pressure, though a cube keeps a shear stress of about 1 GPa, and aged them: it put a vacancy (neutral, and +2) or a proton at each O, or a hydride beside each metal atom, relaxed, undid that and relaxed again, and kept any form that was over 0.04 eV lower with no O–O or metal–metal bond. A wider search can still find lower ones. A sputtered or ALD film isn't made so, and its structure may differ.", "known_errors": "At 30 sites of ten such defects in three compositions, r²SCAN's search was repeated with up to twice the starts and other random shakes. Of their 55 forms, 51 kept their energy within 0.05 eV. The other four differed by 0.3 to 0.5 eV (20 to 35% of r²SCAN's mean gap), two each way, so a search can miss a lower form. In cells four times as large, relaxed again in r²SCAN at the lower cutoff and with no new search, 55 formation energies moved by 0.13 eV, and 39 levels by 0.12 (root mean squares; both about 9% of that gap). Those of charged added O, of two holes and of two trapped electrons moved by up to 0.5. At the same structures, 16 r²SCAN levels differed in VASP by 0.04 eV, and 47 formation energies by 0.08 (root mean squares; 3 and 6% of that gap).", "lab_check": "No energy or level of this defect in an amorphous film was compared with a measurement, so those and their trends with composition are unchecked.", "cell": {"atoms": "In28 Ga14 Zn28 O91", "side_Å": 12.74, "film's_density_g/cm³": 6.03}, "site": "cell 1, site 118, an O that was chosen beside its cell's widest void", "cell's_gap_eV": {"r²SCAN": 1.28, "HSE06": 2.4, "DD-PBE0": 3.24, "HISS": 3.3, "HSE06, relaxed": 2.45}, "charges": [{"charge": "0", "starting_structures": "27", "it_is": "an N₂ molecule", "bonds": ["N–N at 1.096 Å"], "its_anions": [{"atom": "N", "its_metals_(and_how_many_O_each_has)": "none", "Bader_charge_e": -0.03}, {"atom": "N", "its_metals_(and_how_many_O_each_has)": "none", "Bader_charge_e": -0.06}], "from_the_chosen_site_Å": 1.7, "film's_change": {"furthest_move": "O by 1.72 Å", "move_over_0.5_Å": "5 O, 2 Ga, 2 In and 3 Zn", "bonds_broken": "2 In–O, 4 Ga–O and 5 Zn–O", "bonds_made": "5 In–O, 3 Ga–O and 6 Zn–O"}, "atoms_within_3.5_Å_xyz": "N -0.15 -0.49 -0.19; N 0.15 0.49 0.19; O 0.81 -0.11 -2.64; Zn 2.33 0.88 1.39; O -2.88 0.09 -0.25; Zn -2.37 -1.75 0.31; O 1.33 0.01 2.75; Ga 0.09 -1.30 2.76; O 2.32 -2.00 -0.06; O -1.35 -2.05 1.90; O -1.15 2.81 -0.95; Ga -2.56 1.88 -0.40; In 2.32 1.30 -2.04; In -0.99 -1.44 -2.91; Zn 0.44 3.38 0.08; O 1.28 2.65 1.83", "its_own_atoms'_wavenumbers_cm⁻¹": [2368, 206, 194, 169, 126, 122], "formation_energy_eV": {"r²SCAN": 1.27, "HSE06": 1.74, "DD-PBE0": 1.72, "HISS": 1.74, "HSE06, relaxed": 1.66}, "to_add_for_a_free_energy_eV": {"against": "1 bar of N₂"}}], "notes": ["At charge 0, this is the form into which it settled while its hops were searched, 0.03 eV under the first search's lowest in r²SCAN.", "At charge 0, the film doesn't go back once the defect is undone, but in r²SCAN stays 0.79 eV over where it began."], "note_on_the_runs": "A run of rough relaxations has up to four, with the time of all and the steps of the longest.", "run_times": ["rough r²SCAN relaxations of a search, in our DFT code, 9 runs (161 to 163 atoms): 81 to 1,184 s each on 4 vCPUs (AMD EPYC, Intel Xeon).", "relaxations with a learned potential, and not DFT (163 atoms): 6 s on one shared H100.", "r²SCAN relaxation and single point, in our DFT code, 3 runs (161 to 163 atoms): 161 to 604 s each on 8 vCPUs (AMD EPYC, Intel Xeon).", "single points in HSE06, DD-PBE0, HISS, with the search for lower states, in our DFT code, 2 runs (163 atoms): 48 to 49 s each on one H100.", "HSE06 relaxation and single point, in our DFT code, 2 runs (163 atoms): 26 s each on one H100.", "r²SCAN force constants by finite differences, in our DFT code, 3 runs (161 to 163 atoms): 279 to 595 s each on 8 vCPUs (AMD EPYC, Intel Xeon).", "the molecule N₂ in each method, with its modes, in our DFT code (2 atoms): 119 s on 8 vCPUs (AMD EPYC).", "rough r²SCAN relaxations of a search, in our DFT code (161 atoms): 8 s on one H200.", "r²SCAN relaxation and single point, in our DFT code (161 atoms): 17 s on one H200.", "single points in HSE06, DD-PBE0, HISS, with the search for lower states, in our DFT code (161 atoms): 44 s on one H200.", "HSE06 relaxation and single point, in our DFT code (161 atoms): 26 s on one H200.", "single points in r²SCAN, HSE06, DD-PBE0, HISS, with the search for lower states, in our DFT code (161 atoms): 134 s on one H200.", "single points in HSE06, with the search for lower states, in our DFT code (161 atoms): 34 s on one H200."]}